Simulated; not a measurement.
{"material": "amorphous As₃₇Ge₂₀Se₂₉.₂Te₁₃.₈", "family": "chalcogenide glasses", "design": {"Ge": 20, "As": 37, "Sb": 0, "Si": 0, "Ga": 0, "chalcogens": {"Se": 68, "Te": 32}}, "nominal_atomic_percent": {"As": 37, "Ge": 20, "Se": 29.24, "Te": 13.76}, "method": "One small cell of this glass, which a learned potential quenched from the melt. r²SCAN-D3 in the DFT code relaxed the atoms without spin, in a cell whose volume the potential had set, and HSE06 was run on the result. A gap lies between a cell's highest filled and lowest empty levels at Γ. The gap without tail states leaves about four orbitals per hundred atoms out of each band. The formation energy is from the elements' crystals, with no correction. The quench is many orders of magnitude faster than any real melt's, and the glass has no hydrogen or pores, so a deposited film may be denser or lighter. This composition may crystallise or unmix when it is really melted. In tests r²SCAN-D3 lowered the potential's resting cells by 20 to 75 meV/atom, so the potential's structures are approximate.", "check_against_measurements": "None of these values has been checked against measurements.", "atoms_in_the_cell": {"As": 30, "Ge": 16, "Se": 23, "Te": 11}, "shows_crystalline_order": false, "formation_energy_ev_per_atom": -0.008, "r2scan_gap_ev": 0.193, "r2scan_gap_without_tail_states_ev": 1.273, "hse06_gap_ev": 0.393, "hse06_gap_without_tail_states_ev": 1.646, "relaxation": {"converged": true, "steps": 10, "energy_change_ev": -1.672, "largest_force_left_ev_per_angstrom": 0.049}, "structure_from_the_learned_potential": {"cubic_cell_side_angstrom": 13.363, "positions_angstrom": {"As": [[13.217, 8.668, 0.527], [11.393, 4.476, 8.185], [3.236, 3.22, 8.266], [11.16, 1.697, 3.761], [6.682, 6.933, 10.476], [3.025, 11.944, 13.165], [3.309, 12.29, 9.104], [5.49, 9.355, 6.635], [10.677, 5.187, 4.348], [12.207, 8.481, 4.062], [2.153, 0.881, 0.109], [11.167, 3.755, 2.396], [12.924, 6.18, 4.695], [4.532, 1.466, 0.56], [0.391, 3.164, 5.813], [1.089, 12.936, 9.979], [4.619, 11.961, 11.199], [0.782, 5.835, 2.57], [5.336, 11.215, 4.91], [11.194, 3.28, 5.832], [7.714, 10.088, 1.795], [0.824, 3.352, 2.036], [3.349, 8.626, 5.535], [0.279, 1.682, 3.832], [0.889, 9.074, 2.791], [11.768, 11.89, 6.123], [1.829, 1.677, 11.118], [10.098, 11.144, 4.43], [12.716, 9.439, 6.294], [4.777, 4.225, 6.598]], "Ge": [[1.118, 6.847, 9.96], [3.179, 3.395, 2.788], [1.535, 8.3, 7.202], [8.999, 9.536, 6.163], [4.447, 1.112, 8.761], [8.799, 2.432, 6.602], [8.688, 0.213, 1.532], [11.959, 2.184, 8.975], [11.463, 11.646, 2.275], [5.572, 2.233, 5.445], [9.825, 10.698, 11.921], [4.093, 4.837, 9.966], [7.633, 8.143, 0.194], [12.311, 5.05, 12.311], [9.204, 4.169, 0.938], [10.448, 11.889, 8.248]], "Se": [[10.003, 0.772, 9.044], [12.824, 2.227, 11.267], [2.971, 11.017, 5.427], [1.875, 9.079, 9.414], [12.153, 6.518, 1.191], [7.739, 2.274, 0.788], [4.299, 3.841, 0.735], [9.868, 4.652, 12.105], [10.996, 0.178, 0.895], [9.249, 8.278, 11.814], [11.05, 9.749, 0.868], [7.44, 11.938, 0.234], [8.24, 11.08, 7.805], [4.868, 6.835, 8.859], [6.083, 0.568, 7.096], [7.204, 8.066, 5.55], [12.254, 6.967, 10.722], [7.544, 3.236, 4.578], [11.508, 10.661, 9.983], [0.267, 1.354, 7.437], [2.391, 5.554, 11.496], [1.22, 5.986, 7.745], [5.576, 7.994, 12.357]], "Te": [[5.21, 9.903, 2.582], [7.847, 6.17, 1.929], [4.047, 1.082, 3.634], [0.789, 11.303, 12.03], [0.616, 11.691, 2.866], [6.337, 4.381, 11.183], [5.597, 1.074, 11.159], [10.782, 7.985, 7.283], [8.819, 4.544, 8.256], [3.433, 5.274, 4.58], [8.288, 13.011, 4.106]]}}, "structure_relaxed_by_dft": {"cubic_cell_side_angstrom": 13.363, "positions_angstrom": {"As": [[13.28, 8.681, 0.512], [11.589, 4.307, 8.085], [3.152, 3.347, 8.186], [11.092, 1.771, 3.545], [6.586, 7.12, 10.271], [3.084, 12.151, 13.172], [3.443, 12.323, 9.173], [5.343, 9.621, 6.73], [10.752, 5.295, 4.344], [12.331, 8.496, 4.036], [2.176, 1.059, 13.287], [11.164, 3.886, 2.329], [13.046, 6.188, 4.647], [4.511, 1.705, 0.303], [0.362, 2.929, 5.724], [1.171, 12.882, 9.917], [4.732, 12.096, 11.286], [0.815, 5.903, 2.503], [5.382, 11.15, 4.72], [11.183, 3.276, 5.699], [7.649, 10.064, 1.761], [0.904, 3.442, 2.003], [3.282, 8.86, 5.547], [0.196, 1.694, 3.6], [0.983, 9.22, 2.73], [11.621, 11.593, 6.079], [1.737, 1.699, 10.914], [9.873, 10.64, 4.584], [12.618, 9.293, 6.354], [4.887, 4.271, 6.66]], "Ge": [[0.988, 6.758, 10.009], [3.249, 3.491, 2.804], [1.57, 8.419, 7.353], [8.857, 9.352, 6.55], [4.377, 1.258, 8.805], [8.897, 2.49, 6.659], [8.664, 0.204, 1.576], [11.945, 1.993, 8.871], [11.407, 11.81, 2.257], [5.641, 2.284, 5.492], [9.923, 10.614, 11.755], [4.013, 4.899, 9.959], [7.601, 8.204, 0.039], [12.347, 4.84, 12.413], [9.115, 4.153, 0.999], [10.521, 11.705, 8.396]], "Se": [[10.066, 0.539, 9.244], [12.756, 2.167, 11.173], [3.021, 11.246, 5.292], [1.697, 9.053, 9.625], [12.206, 6.603, 1.227], [7.56, 2.28, 1.16], [4.439, 4.054, 0.758], [9.859, 4.382, 12.139], [10.842, 0.197, 0.616], [9.285, 8.163, 11.761], [11.182, 9.887, 0.662], [7.26, 12.015, 0.37], [8.271, 10.88, 8.309], [4.619, 6.911, 8.855], [6.068, 0.66, 7.212], [6.971, 7.932, 6.186], [12.141, 6.697, 10.752], [7.64, 3.218, 4.665], [11.704, 10.372, 9.967], [0.229, 1.085, 7.345], [2.232, 5.406, 11.518], [1.24, 6.072, 7.722], [5.539, 8.261, 12.108]], "Te": [[5.245, 9.477, 2.642], [7.672, 6.233, 1.8], [4.023, 1.18, 3.747], [0.876, 11.417, 12.04], [0.666, 11.825, 2.71], [6.307, 4.534, 11.143], [5.73, 1.304, 11.213], [10.73, 7.583, 7.206], [9.05, 4.739, 8.202], [3.809, 5.372, 4.572], [8.486, 12.866, 4.229]]}}, "run_times": ["a learned potential's quench at 0.5 K/ps in LAMMPS, 4 melts to a run, 4 runs (400 atoms): 7,648 to 9,398 s each on 4 vCPUs (AMD EPYC).", "a learned potential's quench of 6 small cells in LAMMPS (81 atoms): 241 s on 4 vCPUs (AMD EPYC).", "r²SCAN-D3 relaxation, 6 runs (78 to 81 atoms): 102 to 432 s each on 16 vCPUs (AMD EPYC, Intel Xeon).", "r²SCAN-D3 single point, 6 runs (78 to 81 atoms): 10 to 18 s each on 16 vCPUs (AMD EPYC, Intel Xeon).", "HSE06 single point, 6 runs (78 to 81 atoms): 29 to 73 s each on 16 vCPUs (AMD EPYC, Intel Xeon)."]}